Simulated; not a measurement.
{"property": "nucleation of a metal on a surface: a small cluster, flat against heaped", "metal": "Fe", "atoms": 4, "substrate": "bare β-Si₃N₄(0001)", "series": ["Fe clusters on bare β-Si₃N₄(0001), by the number of atoms", "Clusters of 4 atoms on bare β-Si₃N₄(0001), by the metal", "Clusters of 4 Fe atoms, by the substrate"], "slab": "The slab was cut from the bulk crystal, with five atomic planes. Its lowest layers are held at the bulk's places, and their cut bonds are capped with H. Its top was annealed with the learned potential PET-MAD-S 1.6, and r²SCAN+rVV10 then chose among several forms. Its cell has 123 atoms. This is the cleaved face, whose threefold Si and twofold N atoms have states in the gap. The crystal's own narrow channels run straight through the slab, to its held back. So a structure in which the slab's atoms have moved far can count some of that gain as binding.", "method": "Plane-wave PAW DFT, with a dipole correction, a 2×2 k-mesh and 0.03 eV of Gaussian smearing, from which the energies are extrapolated to none. r²SCAN+rVV10 (cutoff 510 eV) chose the structures. PBEsol (510 eV) and rev-vdW-DF2 (510 eV) relaxed those again wherever they give a value, with no wider search. All are on r²SCAN+rVV10's lattice. HSE06+D3(BJ) (510 eV) gives single points on r²SCAN+rVV10's structures. In the DFT code each final energy had a search for lower electronic states with collinear spins, which doesn't try every magnetic order. There is no spin–orbit, zero-point or thermal term, and no vibrations were calculated. The free atom is in each method's lowest state, which needn't be the real atom's.", "search": "The learned potentials PET-MAD-S v1.6.0 and PET-OMat-S v1.0.0 (with D3) and a third one relaxed 450 random, grown and altered starts, and any that split or came within 4.3 Å of its periodic image was dropped. r²SCAN+rVV10 at 450 eV on a 1×1 k-mesh shifted off Γ began to relax 18 of their low structures, and went on with 9, of which 2 had the full settings. A potential also chose some of the relaxations' steps, but every structure here ends on DFT's own forces (at most 0.06 eV/Å, or 0.08 in the other relaxed methods).", "definitions": "A cluster is heaped if an atom sits on top of others, or stands over 1.2 Å above one and clearly further from the slab, so an upright one counts. Any other is called flat, and can be tilted, puckered or even three-dimensional. Either may be a saddle. One under which a bond of the slab has parted counts apart, as reacted. Reactions, alloying and defects weren't searched for. But for their difference, the energies are of the lower of flat and heaped, and a positive binding is a gain.", "known_errors": "This method missed our own marks against measurements. In r²SCAN+rVV10, dimers' binding on metals had a median error of 47% (0.09 eV; always guessing the measured median gives 34%), too strong in 6 of 14, with the right sign in 10 of 11 changes over 0.1 eV. Lone atoms' binding, nearly all on metals, had a median error of 26% (0.53 eV; always guessing the measured median gives 15%), too strong in 21 of 26, with the right sign in 48 of 62 changes over 0.1 eV. Whether the flat cluster of six is the lower gave the observed wetting in 50 of 59 pairs, and wrongly said 'wets' in 9 and 'does not wet' in 0, while guessing that metals alone are wetted gets 50. No nitride, silica or passivated face was among these. A search of twice the effort from another seed, on 25 random pairs of this sort, ended over 0.1 eV lower for 8 of 129 structures and as much higher for 1 (by at most 1.2 eV, or 11% of that one's binding against free atoms). It found 6 forms that the first hadn't, and missed 3. With a denser mesh (and a metal one layer thicker) or a wider sheet, the binding per atom of 12 clusters of four against free atoms moved by at most 0.09 eV (2%). Heaped less flat moved by at most 0.11 eV (10% of its mean size), but for one case whose new search missed the lowest heap, by 2.0 eV.", "doubts": ["Some of these results are doubtful; see the notes after them."], "note": "Its heaped form reaches 1.3 Å deeper than the flat one, into the surface or a hollow of it, and so isn't a mound on top.", "energies_eV": {"heaped less flat, for the whole cluster (positive if flat is lower)": {"r²SCAN+rVV10": -0.17, "PBEsol": -0.44, "rev-vdW-DF2": -0.21, "HSE06+D3(BJ)": 0.52}, "binding per atom, against lone adatoms": {"r²SCAN+rVV10": -0.17, "PBEsol": 0.03, "rev-vdW-DF2": 0.01, "HSE06+D3(BJ)": -0.27}, "binding of the last atom, against a lone adatom": {"r²SCAN+rVV10": -0.24, "PBEsol": 0.02, "rev-vdW-DF2": -0.12}, "energy per atom over the bulk metal": {"r²SCAN+rVV10": 0.22, "PBEsol": 0.48, "rev-vdW-DF2": 0.42}, "binding per atom, against free atoms": {"r²SCAN+rVV10": 4.66, "PBEsol": 5.18, "rev-vdW-DF2": 4.62, "HSE06+D3(BJ)": 4.09}, "binding against two clusters, of 2 and 2 atoms": {"r²SCAN+rVV10": 0.45, "PBEsol": 0.62, "rev-vdW-DF2": 0.57, "HSE06+D3(BJ)": 0.35}}, "agreement_on_the_sign": {"heaped less flat, for the whole cluster (positive if flat is lower)": "the methods disagree", "binding per atom, against lone adatoms": "too close to tell, as a value is within 0.04 eV of zero"}, "structures_in_r²SCAN+rVV10": {"surface_cell_ang": [[13.16, 0.0], [-6.58, 11.4]], "flat": {"shape": "planar", "raised_atoms": 0, "distances_between_neighbours_ang": [2.4, 2.42, 2.43, 3.27], "each_atom's_nearest_in_the_slab_ang": ["N 1.90", "N 1.91", "N 2.01", "N 2.02, N 2.03, N 2.32"], "heights_over_the_clean_slab's_highest_atom_but_H_ang": [1.11, 1.08, 1.15, 0.39], "largest_move_of_a_slab_atom_but_H_ang": 0.41, "bader_charge_e": 2.36, "atoms'_Hirshfeld_moments_muB": [3.5, 3.5, 3.4, -3.1], "moment_of_the_cell_muB": 8.0, "highest_filled_and_lowest_empty_level_on_the_mesh_from_the_vacuum_eV": [-4.87, -3.76], "binding_within_the_cluster_lifted_off_and_frozen_eV": 4.78, "binding_of_that_frozen_cluster_to_the_slab_eV": 13.71, "distance_to_its_periodic_image_ang": 8.2, "atoms_from_its_middle_ang": ["Fe -1.81 1.50 0.18", "Fe -1.75 -0.94 0.15", "Fe 0.30 0.31 0.22", "Fe 3.25 -0.87 -0.54"], "nearest_slab_atoms_ang": ["N -1.32 2.70 -1.21", "N -3.07 -1.13 -1.21", "N 1.33 -0.76 -1.14", "N 5.18 -1.13 -1.15", "N 3.35 0.27 -2.56", "Si 4.35 -1.17 -2.70", "Si 0.34 2.36 -1.09", "Si 0.06 -2.02 -1.08", "Si -3.62 0.47 -1.11", "Si 2.83 -3.35 -1.26", "N 3.26 -2.49 -2.73", "Si 1.62 0.10 -2.64", "Si -2.58 -1.97 -2.60", "Si -2.29 2.73 -2.61", "N -0.83 -2.08 -2.61", "N -3.30 1.31 -2.63", "N 0.89 1.66 -2.63", "N 1.10 -3.47 -0.93"]}, "heaped": {"shape": "three-dimensional", "raised_atoms": 3, "distances_between_neighbours_ang": [2.44, 2.44, 2.44, 2.5, 2.5, 2.5], "each_atom's_nearest_in_the_slab_ang": ["N 1.95", "N 1.95", "N 2.39, N 2.39, N 2.40, N 2.48, N 2.48, N 2.49", "N 1.95"], "heights_over_the_clean_slab's_highest_atom_but_H_ang": [1.18, 1.18, -0.89, 1.18], "largest_move_of_a_slab_atom_but_H_ang": 0.47, "bader_charge_e": 2.27, "atoms'_Hirshfeld_moments_muB": [3.4, 3.4, 3.2, 3.4], "moment_of_the_cell_muB": 14.0, "highest_filled_and_lowest_empty_level_on_the_mesh_from_the_vacuum_eV": [-4.94, -3.82], "binding_within_the_cluster_lifted_off_and_frozen_eV": 7.47, "binding_of_that_frozen_cluster_to_the_slab_eV": 11.18, "distance_to_its_periodic_image_ang": 11.1, "atoms_from_its_middle_ang": ["Fe -0.75 1.19 0.52", "Fe -0.66 -1.25 0.52", "Fe 0.00 0.00 -1.55", "Fe 1.41 0.05 0.52"], "nearest_slab_atoms_ang": ["N 2.11 -0.97 -0.98", "N -0.21 2.32 -0.98", "N -1.90 -1.34 -0.98", "Si 1.48 2.10 -0.77", "Si -2.56 0.23 -0.77", "Si 1.08 -2.33 -0.77", "N -2.13 0.99 -2.36", "N 1.92 1.35 -2.36", "N 0.20 -2.34 -2.36", "Si -1.19 2.48 -2.36", "Si 2.74 -0.21 -2.36", "Si -1.55 -2.27 -2.36", "N -0.22 2.40 -3.83", "N -1.96 -1.39 -3.83", "N 2.19 -1.01 -3.83"]}}, "states_in_HSE06+D3(BJ)": {"flat": {"moment_of_the_cell_muB": 8.0, "highest_filled_and_lowest_empty_level_on_the_mesh_from_the_vacuum_eV": [-5.2, -2.99]}, "heaped": {"moment_of_the_cell_muB": 14.0, "highest_filled_and_lowest_empty_level_on_the_mesh_from_the_vacuum_eV": [-5.08, -2.99]}, "clean slab": {"band_edges_from_the_vacuum_on_a_3x3_mesh_through_Gamma_eV": [-6.75, -3.02]}, "D3's_part_of_heaped_less_flat_which_can_jump_with_coordination_eV": 0.02}, "lone_adatom": {"binding_against_the_free_atom_eV": {"r²SCAN+rVV10": 4.83, "PBEsol": 5.15, "rev-vdW-DF2": 4.61, "HSE06+D3(BJ)": 4.36}, "in_r²SCAN+rVV10": {"each_atom's_nearest_in_the_slab_ang": ["N 1.98, N 2.09"], "heights_over_the_clean_slab's_highest_atom_but_H_ang": [0.1], "largest_move_of_a_slab_atom_but_H_ang": 0.39, "bader_charge_e": 0.99, "atoms'_Hirshfeld_moments_muB": [3.1], "moment_of_the_cell_muB": 2.0, "highest_filled_and_lowest_empty_level_on_the_mesh_from_the_vacuum_eV": [-5.18, -3.67]}}, "free_atom's_unpaired_electrons": {"r²SCAN+rVV10": 4.0, "PBEsol": 4.0, "rev-vdW-DF2": 4.0, "HSE06+D3(BJ)": 4.0}, "bulk_metal_cohesive_energy_eV": {"r²SCAN+rVV10": 4.88, "PBEsol": 5.66, "rev-vdW-DF2": 5.03}, "clean_slab_in_r²SCAN+rVV10": {"band_edges_from_the_vacuum_on_a_3x3_mesh_through_Gamma_eV": [-6.19, -3.34]}, "other_runs": "Those of the lone adatom, the clean slab and the other references are in this pair's record of two atoms, and each smaller cluster's in its own.", "notes_on_the_results": {"doubts": ["An atom of the heaped cluster of 3 lies 0.7 Å below the slab's highest atom but H, and so in the surface or a hollow of it.", "An atom of the heaped cluster lies 0.9 Å below the slab's highest atom but H, and so in the surface or a hollow of it.", "The lowest cluster of 3 lies at another depth than this size's, by over 1.5 Å. So a binding that counts from such a one includes a change of place, and can be large and of either sign.", "The program questioned the state or energy of the heaped cluster in HSE06+D3(BJ) (dispersion_reference_change)."]}, "run_times": ["relaxations with a learned potential, and not DFT, 5 runs (127 atoms): 1 to 23 s each on one shared H100.", "search for a cluster's structures on the learned potential PET-MAD-S v1.6.0 (127 atoms): 1,167 s on 8 vCPUs (AMD EPYC).", "search for a cluster's structures on the learned potential PET-OMat-S v1.0.0 (127 atoms): 500 s on 8 vCPUs (Intel Xeon).", "r²SCAN+rVV10 points of a first look at a cluster, in the DFT code, 8 runs (127 atoms): 11 to 18 s each on one H100.", "r²SCAN+rVV10 points of a first look at a cluster (first steps chosen on PET-MAD-S v1.6.0, corrected to them), in the DFT code, 7 runs (127 atoms): 21 to 25 s each on one H100.", "r²SCAN+rVV10 points of a first look at a cluster (first steps chosen on PET-OMat-S v1.0.0, corrected to them), in the DFT code, 3 runs (127 atoms): 19 to 23 s each on one H100.", "r²SCAN+rVV10 points that relax a cluster, in the DFT code, 3 runs (127 atoms): 9 to 19 s each on one H100.", "r²SCAN+rVV10 points that relax a cluster (first steps chosen on PET-OMat-S v1.0.0, corrected to them), in the DFT code (127 atoms): 52 s on one H100.", "r²SCAN+rVV10 points that relax a cluster (first steps chosen on PET-MAD-S v1.6.0, corrected to them), in the DFT code, 5 runs (127 atoms): 41 to 53 s each on one H100.", "r²SCAN+rVV10 points that relax a cluster, with the search for lower states, in the DFT code, 2 runs (127 atoms): 35 to 85 s each on one H100.", "PBEsol points that relax a cluster, with the search for lower states, in the DFT code, 2 runs (127 atoms): 30 to 33 s each on one H100.", "rev-vdW-DF2 points that relax a cluster, with the search for lower states, in the DFT code, 2 runs (127 atoms): 33 to 35 s each on one H100.", "HSE06+D3(BJ) single point of a cluster on its slab, with the search for lower states, in the DFT code, 2 runs (127 atoms): 111 to 132 s each on one H100.", "r²SCAN+rVV10 single points of a cluster lifted off its slab, with the search for lower states, in the DFT code, 2 runs (4 atoms): 14 to 53 s each on one H100."]}